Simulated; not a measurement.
{"property": "cleavage with guests", "host": "Rh", "host_structure": "fcc", "plane": "(1 1 1)", "guest": "Ta on Rh sites", "coverage": "4.0 per nm², which is 1 in 4 of the plane's own cells", "series": ["The cleavage of fcc Rh on (1 1 1), with guests on Rh sites, 1 in 4 cells", "The cleavage of fcc Rh on (1 1 1), with Ta on Rh sites"], "definition": "The guests lie in an ordered sheet at the cut. The work of separation is the energy to part the crystal at a cut, per unit area, and so is the sum of the two new faces' energies. The rigid one moves the two sides apart with no atom relaxed, and the traction is its slope with the opening. The relaxed work's change for each guest is the guest's energy on the new face less that in the crystal, which is the segregation energy in Rice and Wang's theory of embrittlement. A negative one weakens the crystal. The number of guests is fixed, as in a fast fracture, and every cell is neutral. The relaxed work takes them from their lowest form in the crystal to their lowest on a face, and the rigid one parts the crystal as it has relaxed around them. The rigid values are those of one cut. The cut one layer further along, or one that leaves the guests on the other half, can be weaker. Other defects of the same atoms in the crystal, such as an interstitial guest beside a vacancy, weren't searched, and may be lower. The z axis is the plane's normal, so a slab's upper face is (1 1 1).", "method": "r²SCAN in VASP 6.6.1 (a patched build), on 28 sites that are 15.4 Å thick, in a cell of 5.37 × 5.37 Å at 60°, with about 12.5 Å of vacuum once they're apart. The learned potential PET-MAD ranked the plane's cuts, of which r²SCAN's lowest was taken, and searched the clean faces for a reconstruction in this cell. It then relaxed the guest from the faces' outermost Rh sites, and from each sort of Rh site in the crystal, in 22 relaxations. r²SCAN relaxed the lowest forms, and every value and structure here is DFT's. In the crystal the plane's lattice and the cell's lean were held, and its height relaxed on the coarser mesh, so the traction at no opening isn't quite zero. Moments were tried with the guest in the crystal and on a face. In the guest's relaxations, the host's own atoms were given moments only on a face whose clean form has some. Proposed forms in which a layer peels off, or a whole dense plane of a clean face slides onto other sites, were left out, since in a metastable crystal they begin another phase. The slab's middle, with 4 of its atoms, was held as in the crystal. The rest was relaxed on 25 k-points, and the energy is on 75 k-points, with Methfessel–Paxton smearing of 0.16 eV and, where its faces differ, a dipole correction. A relaxation had that only if the slab has a gap and its two vacuum levels differ by over 1 eV. The closed cell has the same points in the plane, and its cut was opened by lengthening its third vector, with fewer points along that as it opens, which can move the curve's tail by up to 3% of the work. All values are from plane waves to 600 eV and the PAW datasets Rh_sv_GW and Ta_sv_GW. Stresses were corrected for the basis's Pulay stress. Moments, parallel on each face, were tried on any d elements among the atoms that lose bonds. A magnetic state is given if it's over 4 meV lower, so where moments are just setting in, a traction can be too high by a few per cent of the peak. PBEsol, RPBE and r²SCAN+rVV10 repeated the key energies, and the traction at r²SCAN's peak, as single points on its structures, strained to their own lattices, but for r²SCAN+rVV10, which is on r²SCAN's. The other functionals had the starting moments of r²SCAN's magnetic states, and tried no others. Bader's charges are from critic2. Neighbours are listed out to 3.28 Å, or to 1.22 times the nearest one's distance if that is more, and gaps are those on the k-mesh. There is no spin–orbit coupling, zero-point motion or temperature.", "known_errors": "On the cases calculated so far, the main method missed its check against published measurements, most of them taken from abstracts or at second hand: against solutes' measured enthalpies of segregation to elements' surfaces, the sign was right in 63 of 69. The size was off by 85% (0.33 eV) at the median of 30, and typically 1.7 times the measured one, and the order was right in 87% of the pairs whose measurements differ by over 30%. In a few tests, a finer k-mesh, a thicker slab or single points in a second code, our DFT code, moved a guest's change in the relaxed work by about 0.01 eV, or under 1% of its cell's work. A harder search of 9 random cases moved none by over 0.01 eV. Those forms are included, but a face, or a guest on a site, may have a lower one too. The changes in the rigid work and the traction depend far more on the guest's form, and on how it lies to the cut: with N in AlN, two equally low forms give the first as 0.0 and −1.0 eV. ", "doubts": ["Some of these results are doubtful; see the notes after them."], "change_in_the_relaxed_work_eV_per_guest": {"r2SCAN": 0.49, "PBEsol": 0.39, "RPBE": 0.52, "r2SCAN+rVV10": 0.46}, "agreement_on_that_change": "The methods agree on the sign. They span 0.13 eV, or 28% of their mean size.", "change_in_the_relaxed_work_percent": {"r2SCAN": 6.9, "PBEsol": 5.1, "RPBE": 8.9, "r2SCAN+rVV10": 5.6}, "change_in_the_rigid_work_eV_per_guest": {"r2SCAN": 0.59, "PBEsol": 0.48, "RPBE": 0.63, "r2SCAN+rVV10": 0.57}, "change_in_the_peak_traction_percent": {"r2SCAN": 4.8, "PBEsol": 2.0, "RPBE": 5.1, "r2SCAN+rVV10": 4.1}, "agreement_on_the_traction's_change": "The methods agree on the sign. They span 3.1 percentage points, or 78% of their mean size.", "relaxed_work_of_separation_J_per_m2": {"with_guests": {"r2SCAN": 4.85, "PBEsol": 5.16, "RPBE": 3.98, "r2SCAN+rVV10": 5.62}, "clean": {"r2SCAN": 4.54, "PBEsol": 4.91, "RPBE": 3.65, "r2SCAN+rVV10": 5.32}}, "peak_traction_GPa": {"with_guests": {"r2SCAN": 36.2, "PBEsol": 38.6, "RPBE": 31.3, "r2SCAN+rVV10": 38.6}, "clean": {"r2SCAN": 34.5, "PBEsol": 37.8, "RPBE": 29.8, "r2SCAN+rVV10": 37.1}}, "cut": {"bonds_broken_in_the_cell": "12 Rh–Rh of 2.69 Å", "outermost_atoms": "4 Rh on both faces", "gap_between_its_atomic_planes_ang": 2.19}, "perfect_crystal_r2SCAN": {"space_group": "Fm-3m (225)", "conventional_cell_to_which_the_indices_refer": {"a_ang": 3.8}, "atoms": [{"element": "Rh", "neighbours_ang": "12 Rh at 2.687", "bader_charge_e": 0.0}]}, "guest_in_the_crystal_r2SCAN": {"distance_from_the_cut's_middle_ang": 1.1, "neighbours_ang": "6 Rh at 2.687, 6 Rh at 2.698", "bader_charge_e": 1.59, "expansion_along_the_normal_on_the_coarser_mesh_ang": 0.09, "that_on_the_finer_mesh_estimated_from_its_remaining_stress_ang": 0.07, "starts_on_the_coarser_mesh": [{"start": "one of the search's", "ended": "as the one given"}], "structure": {"cell_ang": [[5.374, 0.0, 0.0], [2.687, 4.654, 0.0], [-2.687, -1.551, 15.453]], "atoms_ang": ["Rh 1.344 0.776 1.106", "Rh 2.686 1.551 3.315", "Rh 4.031 2.327 5.527", "Rh 5.372 3.102 7.720", "Rh 6.718 3.879 9.870", "Rh 8.061 4.654 12.142", "Rh 2.686 3.103 1.103", "Rh 4.031 3.879 3.315", "Rh 5.372 4.655 5.525", "Rh 6.718 5.432 7.720", "Rh 8.061 6.206 9.930", "Rh 9.405 6.982 12.142", "Rh 10.749 7.757 14.349", "Rh 4.031 0.775 1.103", "Rh 5.375 1.551 3.315", "Rh 6.718 2.325 5.525", "Rh 8.064 3.102 7.720", "Rh 9.405 3.878 9.930", "Rh 10.749 4.654 12.142", "Rh 12.092 5.430 14.349", "Rh 5.375 3.103 1.103", "Rh 6.718 3.879 3.375", "Rh 8.064 4.655 5.525", "Rh 9.405 5.430 7.718", "Rh 10.749 6.206 9.930", "Rh 12.092 6.981 12.139", "Rh 13.436 7.757 14.349", "Ta 9.405 5.430 14.349"]}}, "guest_on_a_face_r2SCAN": {"face": "upper", "height_over_the_host's_outermost_atom_ang": -0.05, "neighbours_ang": "3 Rh at 2.625, 6 Rh at 2.688", "bader_charge_e": 1.43, "work_function_eV": {"upper_face": 5.06, "lower_face": 5.14}, "starts_on_the_coarser_mesh": [{"start": "one of the search's", "ended": "as the one given"}], "structure": {"cell_ang": [[5.374, 0.0, 0.0], [2.687, 4.654, 0.0], [0.0, 0.0, 25.7]], "atoms_ang": ["Rh 1.344 0.775 6.287", "Rh 2.688 1.551 8.442", "Rh 4.031 2.327 10.630", "Rh 5.375 3.102 12.832", "Rh 6.718 3.878 14.972", "Rh 8.069 4.658 17.251", "Rh 2.686 3.103 6.299", "Rh 4.031 3.877 8.442", "Rh 5.374 4.654 10.618", "Rh 6.718 5.429 12.832", "Rh 8.060 6.206 15.054", "Rh 9.405 6.973 17.251", "Rh 10.764 7.748 19.422", "Rh 4.031 0.774 6.299", "Rh 5.374 1.551 8.442", "Rh 6.718 2.326 10.618", "Rh 8.062 3.102 12.832", "Rh 9.405 3.876 15.054", "Rh 10.742 4.658 17.251", "Rh 12.092 5.447 19.422", "Rh 5.376 3.103 6.299", "Rh 6.718 3.878 8.447", "Rh 8.062 4.654 10.618", "Rh 9.405 5.429 12.832", "Rh 10.751 6.206 15.054", "Rh 12.092 6.981 17.272", "Rh 13.421 7.748 19.422", "Ta 9.405 5.429 19.373"]}}, "clean_slab_r2SCAN": {"work_function_eV": 5.12, "largest_move_from_the_crystal's_sites_ang": 0.05}, "rigid_opening_with_guests_r2SCAN": {"columns": ["opening_ang", "energy_J_per_m2", "traction_GPa", "largest_moment_muB"], "rows": ["0 | 0.0 | 0.6 | –", "0.25 | 0.454 | 30.3 | –", "0.45 | 1.135 | 36.1 | –", "0.49 | 1.279 | 36.2 | –", "0.65 | 1.849 | 34.6 | –", "0.9 | 2.647 | 29.0 | –", "1.4 | 3.778 | 16.7 | 0.44", "2.2 | 4.6 | 5.59 | 0.53", "apart | 4.972 | – | 0.5"]}, "rigid_opening_clean_r2SCAN": {"columns": ["opening_ang", "energy_J_per_m2", "traction_GPa"], "rows": ["0 | 0.0 | 0.17", "0.25 | 0.437 | 29.2", "0.45 | 1.093 | 34.5", "0.65 | 1.77 | 32.6", "0.9 | 2.513 | 26.8", "1.4 | 3.545 | 15.1", "2.2 | 4.276 | 4.88", "apart | 4.594 | –"]}, "notes_on_the_results": {"doubts": ["From either of two starts, a single point for PBEsol's value kept under half the moments of the state that it repeats, so it may be another magnetic state's.", "From either of two starts, a single point for RPBE's value kept under half the moments of the state that it repeats, so it may be another magnetic state's.", "r²SCAN gave the host's atoms at the faces moments of up to 0.5 μB, though the crystal isn't a magnet. It tends to overstate metals' magnetism."]}, "run_times": ["r²SCAN relaxation of the crystal, in VASP (1 atoms): 168 s on 16 vCPUs (AMD EPYC).", "a search of cuts and their faces on the learned potential PET-MAD (7 atoms): 60 s on 16 vCPUs (Intel Xeon).", "r²SCAN relaxation of a slab, in VASP (7 atoms): 399 s on 16 vCPUs (AMD EPYC).", "r²SCAN trial of moments, in VASP (7 atoms): 632 s on 16 vCPUs (AMD EPYC).", "r²SCAN relaxation of a slab, from a shake, in VASP (7 atoms): 745 s on 16 vCPUs (AMD EPYC).", "a search of faces in a wider cell on the learned potential PET-MAD (28 atoms): 215 s on 16 vCPUs (AMD EPYC).", "r²SCAN relaxation of a slab, in VASP, 2 runs (28 atoms): 482 to 2,360 s each on 32 vCPUs (AMD EPYC).", "r²SCAN trial of moments, in VASP, 3 runs (28 atoms): 1,078 to 1,615 s each on 32 vCPUs (AMD EPYC).", "r²SCAN relaxation of a slab, from a shake, in VASP (28 atoms): 6,677 s on 32 vCPUs (AMD EPYC).", "a search of a guest's sites on the learned potential PET-MAD (28 atoms): 97 s on 16 vCPUs (AMD EPYC).", "r²SCAN single point of the closed cell, in VASP, 3 runs (28 atoms): 384 to 886 s each on 32 vCPUs (AMD EPYC, Intel Xeon).", "r²SCAN single point of a slab, in VASP, 4 runs (28 atoms): 1,616 to 7,220 s each on 32 vCPUs (Intel Xeon).", "r²SCAN single point of a partly opened cut, in VASP, 13 runs (28 atoms): 842 to 6,455 s each on 32 vCPUs (AMD EPYC, Intel Xeon).", "PBEsol relaxation of the crystal, in VASP (1 atoms): 27 s on 16 vCPUs (AMD EPYC).", "PBEsol single point of the closed cell, in VASP, 2 runs (28 atoms): 501 to 681 s each on 32 vCPUs (AMD EPYC, Intel Xeon).", "PBEsol single point of a slab, in VASP, 5 runs (28 atoms): 475 to 3,806 s each on 32 vCPUs (AMD EPYC).", "PBEsol single point of a partly opened cut, in VASP, 2 runs (28 atoms): 564 to 627 s each on 32 vCPUs (AMD EPYC, Intel Xeon).", "RPBE relaxation of the crystal, in VASP (1 atoms): 35 s on 16 vCPUs (AMD EPYC).", "RPBE single point of the closed cell, in VASP, 2 runs (28 atoms): 401 to 724 s each on 32 vCPUs (AMD EPYC).", "RPBE single point of a slab, in VASP, 5 runs (28 atoms): 646 to 8,248 s each on 32 vCPUs (AMD EPYC, Intel Xeon).", "RPBE single point of a partly opened cut, in VASP, 2 runs (28 atoms): 758 to 1,026 s each on 32 vCPUs (AMD EPYC).", "r²SCAN+rVV10 single point of the closed cell, in VASP, 2 runs (28 atoms): 573 to 574 s each on 32 vCPUs (AMD EPYC).", "r²SCAN+rVV10 single point of a slab, in VASP, 4 runs (28 atoms): 882 to 4,492 s each on 32 vCPUs (AMD EPYC, Intel Xeon).", "r²SCAN+rVV10 single point of a partly opened cut, in VASP, 2 runs (28 atoms): 1,178 to 1,427 s each on 32 vCPUs (AMD EPYC).", "r²SCAN relaxation of the crystal with its guest, in VASP (28 atoms): 1,068 s on 32 vCPUs (AMD EPYC)."]}